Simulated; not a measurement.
{"reaction": "NbH2Cl3 + AlH3 → NbH3Cl2 + AlH2Cl", "what": "Exchange of ligands in the gas: Cl on Nb changes places with H on the Al of AlH3.", "about": "One reaction of two uncharged molecules in the gas. The first is a precursor for atomic layer or chemical vapour deposition, a fragment of one or the product of its earlier exchanges, and the other a co-reactant, etchant, by-product or radical that it may meet. Such reactions run where doses overlap, and are only analogues of those on a surface. The reaction was listed by rule, so the same pair may react faster in another way, and its molecules may never have been made. Each is taken as a monomer, though some, such as BH3 and many of Al's, dimerise. Formulas show which atoms are joined, and no multiple bonds.", "method": {"program": "PySCF 2.15.1, in Gaussian basis sets with density fitting. Elements beyond Kr have scalar-relativistic core potentials, and lighter ones no relativity.", "search": "The learned potential OrbMol-v2 searched each molecule's shapes, conformers and spins. It sought the path from random guesses with the bonds half made, and by drawing the free molecules together, and followed each saddle down on both sides. Isomers of one complex are taken to interconvert freely.", "structures": "The lowest few forms of each molecule and the lowest path's saddles were relaxed in ωB97X-D3(BJ), in def2-TZVP with def2-SVP on C and H. So were that path's intermediates, and the reactants' complex and the deepest one where the potential binds them by over 34 kJ/mol, in one whole spin. That functional also gave the harmonic vibrations (by finite differences), the dipoles, the Mayer bond orders and the Hirshfeld charges, whose free atoms are spherical, spin-restricted Hartree–Fock ones.", "energies": "Single points on those structures in def2-TZVPD, with no counterpoise correction. ωB97M-V is the main method, and each molecule has the spin that is lowest in it. Open shells are unrestricted, and so is a singlet saddle, pair's complex or molecule with a partly filled d shell, where ωB97X-D3(BJ) finds that lower. Those states were tested for stability only in that functional, from which the others start. The d⁰ molecules of Cr, Ru and Os were tested too, unless a doubt says otherwise, but are taken as open shells only where all four functionals prefer that by 8 kJ/mol or more, since exact exchange favours it. Other singlet molecules are restricted and untested. r²SCAN has no exact exchange, and usually puts barriers too low. Spin–orbit coupling is left out, but for the levels of free O, OH and halogen atoms, which are from separate first-order PBE0 runs in our DFT code.", "CCSD(T)": "On restricted Hartree–Fock orbitals with a frozen core, in def2-TZVPP, plus MP2's change on going to def2-QZVPP. It isn't extrapolated to a complete basis. Transition metals' outer s and p shells, and the d shells of Ga to Br and In to I, are correlated in these valence bases with no counterpoise correction, which overbinds their saddles and complexes (by up to 26 kJ/mol, or 39%, in a few tests in MP2).", "thermal_terms": "Ideal gases at 1 bar, of rigid rotors with unscaled harmonic vibrations, each in one conformer. The entropy of modes under about 100 cm⁻¹ is damped by Grimme's formula. All the methods share these terms.", "rates": "Transition-state theory from the free reactants over each saddle, with Eckart's tunnelling. That is in series with their meeting, as hard spheres 5 Å across, and with the products' parting, by detailed balance with such a meeting (or for a single product, with its falling apart at kT/h). They're forward rates, in the limit of high pressure, with any complex in a steady state. An error of 10 kJ/mol changes one eightfold at 300 °C. The shared entropies' error can be tenfold too, and isn't in the spread."}, "known_errors": ["Against measurements on small molecules, ωB97M-V missed three of our five marks. Its reaction enthalpies are off by 7 kJ/mol on average (8%) in 27 cases with no transition metal, which passed, and by 20 (24%) in 14 with one, which missed. Its 16 rates of abstraction are off threefold on average, which passed. Its 12 other rates are off twentyfold, and their changes between like cases by 106%, which missed. The worst are its only two of transition metals: Ti(NMe2)4 with NH3 is ten million times too slow, for no known reason, and Fe(CO)4 with H2, which changes spin, 20,000 times too fast. Its 20 activation energies are off by 7 kJ/mol (42%), which missed. In that order CCSD(T), which lacks that Ti case, is off by 6%, 16%, elevenfold, eightfold and 21%. Four more cases have no calculated rate. Nearly all the rates are of silanes and germanes, and none is of Mo, W, Ru, Rh or Ir, nor of an exchange between centres, a silylation, an addition to an oxo or a transfer of O.", "In 47 random cases with a rate, most of them small, a separate search from other random starts gave one over ten times higher in 1 (2%), by 300,000 times, and over ten times lower in 2.", "DFT refines only the potential's lowest saddle for a stage, unless that fails. "], "molecules": {"NbH2Cl3": {"spin": "singlet", "reacting_bonds": ["Nb–Cl 2.30 Å, order 1.08"], "charges_e": ["Nb +0.67"], "dipole_D": 1.11, "symmetry_number": 1}, "AlH3": {"spin": "singlet", "reacting_bonds": ["Al–H 1.59 Å, order 0.95"], "charges_e": ["Al +0.49"], "dipole_D": 0.0, "symmetry_number": 6}, "NbH3Cl2": {"spin": "singlet", "reacting_bonds": ["Nb–H 1.70 Å, order 0.94"], "charges_e": ["Nb +0.62"], "dipole_D": 0.76, "symmetry_number": 2}, "AlH2Cl": {"spin": "singlet", "reacting_bonds": ["Al–Cl 2.10 Å, order 1.18"], "charges_e": ["Al +0.52"], "dipole_D": 1.3, "symmetry_number": 2}}, "reaction_enthalpy_at_298_K_kJ_mol": {"ωB97M-V": -39.9, "PW6B95-D3(BJ)": -31.1, "PBE0-D3(BJ)": -32.0, "r²SCAN-D4": -27.7, "CCSD(T)": -36.6, "range": "12.2 kJ/mol, 36% of their mean size", "signs": "agree"}, "of_which_zero_point_kJ_mol": 4.4, "reaction_entropy_at_298_K_J_mol_K": 6.1, "ωB97M-V_reaction_free_energy_at_1_bar_kJ_mol": {"100 °C": -42.6, "200 °C": -43.7, "300 °C": -44.8, "400 °C": -46.0}, "paths": [{"whole_spin": "singlet", "tries": 64, "path": "The lowest found. A lower one may exist.", "stages": [{"no_barrier": "On the potential the free reactants can fall together into the products' complex with no barrier. ωB97X-D3(BJ) single points at 19 places on that approach, from +1 to -151 kJ/mol over those molecules in their lowest spins, show none over 4 kJ/mol, though one between two of them wouldn't show, and that functional and basis tend to bind more than ωB97M-V does."}], "lowest_complexes_found": [{"what": "the products' complex", "enthalpy_over_the_free_reactants_at_298_K_kJ_mol": {"ωB97M-V": -154.1, "PW6B95-D3(BJ)": -154.9, "PBE0-D3(BJ)": -150.4, "r²SCAN-D4": -141.6, "range": "13.3 kJ/mol, 9% of their mean size", "signs": "agree"}, "entropy_at_298_K_J_mol_K": -166.5, "parting": ["Nb–Cl 2.75 Å, order 0.33", "Al–H 3.29 Å, order 0.00"], "forming": ["Nb–H 1.72 Å, order 0.95", "Al–Cl 2.16 Å, order 0.95"], "other_bonds_between_the_two": ["Nb–Al 2.78 Å, order 0.27", "Nb–H 1.92 Å, order 0.43", "Cl–Al 2.20 Å, order 0.85"], "charge_on_the_first_reactants_atoms_e": -0.07}, {"what": "the reactants' complex", "enthalpy_over_the_free_reactants_at_298_K_kJ_mol": {"ωB97M-V": -127.7, "PW6B95-D3(BJ)": -143.1, "PBE0-D3(BJ)": -143.1, "r²SCAN-D4": -143.8, "range": "16.1 kJ/mol, 12% of their mean size", "signs": "agree"}, "entropy_at_298_K_J_mol_K": -160.2, "parting": ["Nb–Cl 2.29 Å, order 1.15", "Al–H 1.72 Å, order 0.41"], "forming": ["Nb–H 1.85 Å, order 0.53", "Al–Cl 3.46 Å, order 0.00"], "other_bonds_between_the_two": ["Nb–Al 2.79 Å, order 0.52", "H–Al 1.72 Å, order 0.41"], "charge_on_the_first_reactants_atoms_e": 0.03}]}], "rates": {"no_saddle": "The methods enter only by the reaction's free energy, so their agreement says nothing of the rate's error.", "°C": [100, 200, 300, 400], "log10_rate_constant_cm3_per_molecule_and_s": {"hard spheres": [-9.4, -9.3, -9.3, -9.2]}, "ωB97M-V_log10_chance_per_collision": [0.0, 0.0, 0.0, 0.0], "ωB97M-V_limited_at_300_°C_by": "the reactants' meeting, so this is only a ceiling, and the need to line up can make the real rate far lower"}, "run_times": ["search over shapes, conformers and spins, with the learned potential OrbMol-v2, 4 runs (4 to 6 atoms): 13 to 40 s each on 4 vCPUs (Intel Xeon).", "ωB97X-D3(BJ) relaxations and vibrations, and single points in four functionals, in PySCF, 3 runs (6 atoms): 110 to 297 s each on 8 vCPUs (AMD EPYC).", "search for forms with the ligands in other places, with the learned potential OrbMol-v2, 2 runs (6 atoms): 25 s each on 4 vCPUs (AMD EPYC).", "ωB97X-D3(BJ) relaxations and vibrations, and single points in four functionals, in PySCF, 3 runs (4 to 6 atoms): 15 to 125 s each on 4 vCPUs (AMD EPYC).", "search for a reaction's path, with the learned potential OrbMol-v2 (10 atoms): 263 s on 16 vCPUs (AMD EPYC).", "ωB97X-D3(BJ) single points along a path, in PySCF (10 atoms): 128 s on 8 vCPUs (AMD EPYC).", "ωB97X-D3(BJ) relaxation of a complex, its vibrations, and single points in four functionals, in PySCF, 2 runs (10 atoms): 362 to 433 s each on 8 vCPUs (AMD EPYC).", "CCSD(T) in a triple-zeta basis, and MP2 in that and a quadruple-zeta one, in PySCF, 2 runs (6 atoms): 133 to 406 s each on 8 vCPUs (AMD EPYC).", "CCSD(T) in a triple-zeta basis, and MP2 in that and a quadruple-zeta one, in PySCF, 2 runs (4 atoms): 7 to 17 s each on 4 vCPUs (AMD EPYC)."]}